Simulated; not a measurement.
{"property": "segregation of a dopant, solute or vacancy to a planar fault", "host": "AlN", "host_structure": "wurtzite", "fault": "prismatic stacking fault on (1 1 -2 0), with a shift of 1/2[1 -1 0 1]", "guest": "S on a site of N, at a charge of +1", "series": ["Guests on sites of N at the prismatic stacking fault on (1 1 -2 0), with a shift of 1/2[1 -1 0 1] in wurtzite AlN"], "definition": "A segregation energy is that of the cell with the guest at a site, less that with it at the reference, 11.8 Å from the fault's middle. A negative one means that the fault binds the guest. The cell has a uniform background of opposite charge, and no free carriers. The record is for this charge alone, which needn't be the stable one.", "method": "r²SCAN, with plane waves and PAW, in a fixed periodic cell of 240 sites, in which the faults lie 23 Å apart and the guest 10.0 Å from its images. The learned potential PET-MAD, which knows no charge, relaxed 24 starts, with the guest or its neighbours pushed off each site. r²SCAN relaxed every atom, from each ideal site, shaken and without symmetry. The plane waves faded out smoothly about a cutoff of 510 eV, with Gaussian smearing of 0.01 eV, and energies are taken to zero width. The k-mesh was 2×2×1, shifted off Γ. The DFT code's search for lower electronic states ran on each final structure, and included magnetic ones. HSE06 and PBEsol repeated the main sites as single points on r²SCAN's structures, at 480 and 480 eV. The structures were scaled by 1.002 for PBEsol, which brings the pure host to that functional's own volume. There is no spin–orbit coupling, and no vibration or temperature. Neighbours are listed out to 2.30 Å, or to 1.22 times the nearest one's distance if that is more.", "known_errors": "No segregation energy has been checked against a measurement. Wider or longer cells moved ten guests' energies by 0.003 eV (3%) on average, and at most by 0.019. A search with about three times the starts, and harder shakes, changed one of 32 cases drawn at random by over 0.01 eV: an interstitial H, by 0.08. None of those guests had a lone pair.", "segregation_energy_on_the_site_nearest_the_fault's_middle_eV": {"r2SCAN": -0.423, "HSE06": -0.409, "PBEsol": -0.44}, "agreement": "The methods agree on the sign. They span 0.031, or 7% of their mean size.", "sites": [{"height_ang": -0.9, "segregation_energy_eV": {"r2SCAN": -0.423, "HSE06": -0.409, "PBEsol": -0.44}, "r2SCAN": {"without_the_guest": {"neighbours_ang": "1 Al at 1.845, 2 Al at 1.898, 1 Al at 1.947", "bader_charge_e": -2.49}, "neighbours_ang": "1 Al at 2.177, 1 Al at 2.208, 1 Al at 2.279, 1 Al at 2.378", "move_off_the_site_ang": 0.28, "bader_charge_e": -1.73, "gap_on_a_mesh_that_misses_the_band_edges_eV": 4.94}}, {"height_ang": -2.43, "segregation_energy_eV": {"r2SCAN": 0.285, "HSE06": 0.282, "PBEsol": 0.267}, "r2SCAN": {"without_the_guest": {"neighbours_ang": "1 Al at 1.863, 1 Al at 1.879, 2 Al at 1.892", "bader_charge_e": -2.51}, "neighbours_ang": "1 Al at 2.169, 1 Al at 2.199, 1 Al at 2.218, 1 Al at 2.243", "move_off_the_site_ang": 0.05, "bader_charge_e": -1.75, "gap_on_a_mesh_that_misses_the_band_edges_eV": 5.04}}, {"height_ang": -3.98, "segregation_energy_eV": {"r2SCAN": -0.051}, "r2SCAN": {"without_the_guest": {"neighbours_ang": "2 Al at 1.886, 2 Al at 1.898", "bader_charge_e": -2.5}, "neighbours_ang": "2 Al at 2.208, 1 Al at 2.224, 1 Al at 2.255", "move_off_the_site_ang": 0.04, "bader_charge_e": -1.74, "gap_on_a_mesh_that_misses_the_band_edges_eV": 5.05}}, {"height_ang": -5.53, "segregation_energy_eV": {"r2SCAN": -0.009}, "r2SCAN": {"without_the_guest": {"neighbours_ang": "3 Al at 1.889, 1 Al at 1.900", "bader_charge_e": -2.5}, "neighbours_ang": "3 Al at 2.210, 1 Al at 2.256", "move_off_the_site_ang": 0.04, "bader_charge_e": -1.74, "gap_on_a_mesh_that_misses_the_band_edges_eV": 5.12}}, {"height_ang": -10.19, "segregation_energy_eV": {"r2SCAN": 0.001}, "r2SCAN": {"without_the_guest": {"neighbours_ang": "3 Al at 1.888, 1 Al at 1.900", "bader_charge_e": -2.5}, "neighbours_ang": "3 Al at 2.209, 1 Al at 2.256", "move_off_the_site_ang": 0.04, "bader_charge_e": -1.74, "gap_on_a_mesh_that_misses_the_band_edges_eV": 5.18}}, {"height_ang": 11.75, "role": "the reference", "stands_at_eV": 0.0, "r2SCAN": {"without_the_guest": {"neighbours_ang": "3 Al at 1.888, 1 Al at 1.900", "bader_charge_e": -2.5}, "neighbours_ang": "3 Al at 2.209, 1 Al at 2.256", "move_off_the_site_ang": 0.04, "bader_charge_e": -1.74, "gap_on_a_mesh_that_misses_the_band_edges_eV": 5.2}}], "clean_fault_r2SCAN": {"energy_mJ_per_m2": 1136, "expansion_along_the_normal_ang": 0.19, "volume_for_each_site_ang3": 10.49}, "perfect_crystal_r2SCAN": {"space_group": "P6_3mc (186)", "unstrained_cell_to_which_the_indices_refer": {"a_ang": 3.107, "b_ang": 3.107, "c_ang": 4.979, "alpha": 90.0, "beta": 90.0, "gamma": 120.0}, "bulk_modulus_at_fixed_shape_and_sites_GPa": 211, "unstrained_gap_eV": 4.91}, "structures_r2SCAN": {"about": "The atoms are those nearest the guest, in Å from it, with z along the fault's normal.", "cell_ang": [[9.958, 0.0, 0.0], [0.0, 10.763, 0.0], [-2.489, 0.0, 23.493]], "at_a_height_of_-0.9_ang": ["S 0.000 0.000 0.000", "Al -0.786 0.766 -1.880", "Al -0.788 -0.445 2.014", "Al 2.257 -0.313 -0.060", "Al -0.717 -2.268 -0.014", "N -0.078 -2.206 1.759", "N -0.070 2.456 -1.678", "N 2.488 0.591 -1.647", "N 2.499 -0.290 1.787", "N -2.618 0.581 -1.629", "Al -3.162 -0.327 -0.066", "N -2.625 -0.300 1.778", "N -0.073 -0.292 -3.208", "Al 1.841 -2.108 1.743", "N 2.469 -2.197 -0.058", "Al -0.655 3.270 -0.089", "N -2.580 -2.188 -0.060", "N -0.068 -2.991 -1.581", "N -0.062 0.550 3.344", "Al 1.833 2.362 -1.625"], "at_the_reference": ["S 0.000 0.000 0.000", "Al -0.740 -2.080 0.000", "Al -0.741 1.032 1.808", "Al -0.741 1.032 -1.808", "Al 2.256 -0.005 0.000", "N 2.510 0.910 1.591", "N 2.510 0.910 -1.591", "N 2.509 -1.841 0.000", "Al -3.126 -0.005 0.000", "N -0.044 2.729 1.592", "N -0.044 2.729 -1.592", "N -0.044 -2.742 1.577", "N -0.044 -2.742 -1.577", "N -2.587 0.906 1.583", "N -2.587 0.906 -1.584", "N -0.042 0.003 3.169", "N -0.042 0.003 -3.169", "N -2.587 -1.831 0.000"]}, "run_times": ["r²SCAN relaxation of the perfect crystal, in the DFT code (4 atoms): 10 s on 8 vCPUs (AMD EPYC).", "a search of a boundary's structures on the learned potential PET-MAD (60 atoms): 63 s on 16 vCPUs (AMD EPYC).", "r²SCAN relaxation of a fault, with single points of it and of the perfect crystal, in the DFT code (60 atoms): 410 s on 16 vCPUs (AMD EPYC).", "a search of a guest's sites and forms on the learned potential PET-MAD (240 atoms): 125 s on 16 vCPUs (Intel Xeon).", "r²SCAN runs of the wide cell without a guest, in the DFT code, 2 runs (240 atoms): 17 to 88 s each on 16 vCPUs (AMD EPYC).", "r²SCAN relaxation and single point of a guest at one site, in the DFT code, 6 runs (240 atoms): 158 to 327 s each on 16 vCPUs (AMD EPYC, Intel Xeon).", "HSE06 single points on r²SCAN's structures, in the DFT code (240 atoms): 821 s on 32 vCPUs (AMD EPYC).", "PBEsol search for the perfect crystal's volume, in the DFT code (4 atoms): 4 s on 8 vCPUs (AMD EPYC).", "PBEsol single points on r²SCAN's structures, in the DFT code, 3 runs (240 atoms): 82 to 245 s each on 16 vCPUs (AMD EPYC, Intel Xeon, Intel Xeon Platinum 8259CL)."]}